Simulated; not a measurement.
{"formula": "RaY2F8", "space_group": "C2/m", "property": "orbital make-up of the electronic states", "method": {"name": "r²SCAN, with Löwdin's projections of the states", "program": "our DFT code", "known_error": "In our tests on 61 crystals, our DFT code and VASP agreed within 0.05 eV on a centre and 1 point on a share nine times in ten, but another choice of orbitals often changes a share by 10 to 60% of itself, and typically moves a centre by 0.1 eV, or by 0.3 for an early metal's d and 0.7 for a metal's p."}, "notes": ["Our DFT code projects the states on free atoms' orbitals, made orthogonal by Löwdin's method, and our own script averages over energy, so counts and shares are approximate.", "A shell's centre is the mean energy of the middle 80% of its filled states, over all its element's atoms, and its marks are the means around their 10% and 90% points. Its count includes its share of the bonds, so a formally empty shell has one too.", "What a shell has below the lowest energy that is counted, as in the 2s bands of N, O and F, is left out, so its count can be short.", "Energies are from the valence-band top, and states are counted down to −12 eV. A shell may have gaps between its marks, so its centre is a mean and needn't be a level. Weight in a distant band can pull a mark far out, and the centre too.", "The shares of the highest filled and the lowest empty state are means over any states that are degenerate with them. Those within 0.3 eV can differ, since a flatter band nearby can outweigh that state.", "The rest of the states lies in shells that aren't named, such as most elements' outer s, or in no orbital, as between the atoms. At the lowest empty state it is so large that the named shells are a poor description. Most metals' empty p shells aren't projected on, so their neighbours' counts and shares take in part of that weight.", "The empty d shell of Ra is projected on for the shares, and not for the counts.", "The d shells of Ra and Y are wide enough to take in part of the neighbours' states, so their weight in the filled states can be too high.", "The values leave out spin–orbit coupling.", "The remaining notes are on the crystal's structure and ground state.", "Nearly all the compounds of Ra from which the hull is built are copies of like elements' compounds, so a missing competing phase is likelier than usual.", "The gap of a halide in r²SCAN is typically 25 to 35% too narrow, by our tests."], "structure": {"cell": {"a": 7.016, "b": 10.639, "c": 4.308, "beta": 98.88}, "sites": [["Ra", "2a", 0, 0, 0], ["Y", "4h", 0, 0.3248, 0.5], ["F", "4g", 0, 0.2641, 0], ["F", "4i", 0.3967, 0, 0.2294], ["F", "8j", 0.1869, 0.1422, 0.5582]], "relaxed_in": "r²SCAN", "starting_structure": "a guess, made by putting other elements into another crystal's structure, with its cell estimated from like compounds, by learned potentials and a fit to DFT's volumes"}, "values": {"filled_shells": {"Y 4d": {"electrons_per_atom": 0.9, "centre_eV": -2.22, "lower_mark_eV": -2.9, "upper_mark_eV": -1.2}, "F 2p": {"electrons_per_atom": 5.6, "centre_eV": -1.39, "lower_mark_eV": -2.6, "upper_mark_eV": -0.4}}, "shares_within_0.3_eV_of_the_valence_band_top_percent": {"F 2p": 98, "Y 4d": 1, "the rest": 1}, "shares_within_0.3_eV_of_the_conduction_band_bottom_percent": {"Y 4d": 70, "Ra 6d": 6, "F 2p": 4, "the rest": 20}, "shares_of_the_highest_filled_state_percent": {"F 2p": 99, "the rest": 1}, "shares_of_the_lowest_empty_state_percent": {"Y 4d": 47, "Ra 6d": 3, "F 2p": 2, "the rest": 49}}, "ground_state": {"method": "r²SCAN", "program": "our DFT code", "energy_above_hull_meV_per_atom": 0, "magnetic_order": "none"}, "run_times": {"this_property": ["Our DFT code, r²SCAN single point with density of states, 2 runs (11 atoms, 150 k-points, 1,300-point k-mesh for the density of states): 32 to 34 s each on 16 vCPUs (Intel Xeon).", "Of these, the runs added for the analysis of the shells (methods run: r²SCAN) used 8.5 vCPU-minutes.", "Of these, the runs added for the analysis of the band edges (methods run: r²SCAN) used 9.1 vCPU-minutes.", "A calculation may also rest on runs that weren't added for it."]}}